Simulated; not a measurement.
{"formula": "RbK2Cu3Sb2", "space_group": "R-3m", "property": "effective masses", "method": {"name": "r²SCAN+rVV10 without spin–orbit coupling or phonons, as the bare bands' conductivity masses, averaged over each edge's carriers at 300 K", "program": "The DFT code and BoltzTraP2 26.3.1", "known_error": "In our tests against HSE06 with spin–orbit coupling, r²SCAN's mean masses were 8% off for the electrons of 12 semiconductors and 13% off for the holes of nine, which were mostly too light."}, "notes": ["A carrier's mass is the harmonic mean over directions.", "The distance to the next band is the least at one k-point, among the states within 0.1 eV of the edge.", "Coordinates of k are in the reciprocal axes of the conventional cell.", "The remaining notes are on the crystal's structure and ground state.", "The gap in r²SCAN+rVV10 is typically 20 to 30% too narrow, by our tests."], "structure": {"cell": {"a": 5.981, "c": 21.735}, "sites": [["Rb", "3a", 0, 0, 0], ["K", "6c", 0, 0, 0.4157], ["Cu", "9d", 0.5, 0, 0.5], ["Sb", "6c", 0, 0, 0.2505]], "relaxed_in": "r²SCAN+rVV10", "starting_structure": "a guess, made by putting other elements into a known structure and scaling its cell"}, "values": {"electron_mass_mₑ": 0.39, "electron_masses_by_direction_mₑ": {"in the ab plane": 0.3, "along c": 0.89}, "electron_density_of_states_mass_mₑ": 0.53, "effective_density_of_conduction_states_at_300_K_per_cm3": 9.8e+18, "conduction_bottom_at": "zone-boundary point k = (0, 0, 1.5)", "distance_to_the_next_conduction_band_eV": 0.65, "hole_mass_mₑ": 0.85, "hole_masses_by_direction_mₑ": {"in the ab plane": 1.3, "along c": 0.49}, "hole_density_of_states_mass_mₑ": 4.7, "effective_density_of_valence_states_at_300_K_per_cm3": 2.5e+20, "valence_top_at": "zone-boundary point k = (0, 0.5, 1)", "distance_to_the_next_valence_band_eV": 0.0}, "ground_state": {"method": "r²SCAN+rVV10", "program": "dft", "energy_above_hull_meV_per_atom": 77, "magnetic_order": "none"}, "run_times": {"this_property": ["r²SCAN+rVV10 single point with band energies, 2 runs (8 atoms, 50 k-points): 9 s (bands at 1 k-point) and 18 s (bands at 32 k-points) on 4 vCPUs (Intel Xeon).", "r²SCAN+rVV10 single point with band energies, 5 runs (8 atoms, 50 k-points): from 12 s (bands at 258 k-points) to 26 s (bands at 207 k-points) on 16 vCPUs (Intel Xeon), summing to 88 s.", "BoltzTraP2, band interpolation and Boltzmann transport (8 atoms, 5 bands, 721 irreducible k-points): 22 s on 4 vCPUs (AMD EPYC).", "Together these used 27 vCPU-minutes."]}}